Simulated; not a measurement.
{"series": "On oxides, a metal atom takes 3 Cl and then 2 CO", "what_changes": "the surface", "about": "These values are gathered from the members' own records, and the series may have further members that aren't given here. A pair of members is compared in the methods that have both. The methods disagree on it if two put it in opposite orders, each by more than any stated margin, and it's otherwise too close to tell if one is within that margin. Signs are counted likewise. A percentage is null where the mean size is within the margin. Agreement between methods doesn't show that they're right.", "quantities": [{"quantity": "the energy to take up the last ligand, in eV", "methods_and_checks": ["A model of a step in thermal atomic layer etching. Materials and reagents are varied systematically, so this pair needn't be a known or workable etch. Each value is the energy of its equation's right side less the left, so a large positive one is a very unfavourable step. What isn't in square brackets is a gas. Each gas is the one written molecule, though some would condense or form dimers, as those of Al and Ga do strongly. Plane-wave PAW DFT, with no zero-point terms. Learned potentials proposed the structures, r²SCAN+rVV10 converged them, and any other method is a single point on those. RPBE has no dispersion term, so can put a state that dispersion binds, as it does a large adsorbed molecule, far too high. This sort of step hasn't been checked against measurements on surfaces. With two or more ligands on the atom, one search alone can miss a far lower form. "], "members": [{"member": "bare amorphous Al₂O₃", "note": "[Al with 3 Cl and 1 CO, 3 H] + CO → [Al with 3 Cl and 2 CO, 3 H]. With 3 Cl and 1 CO, 1 proton lies under the surface, and no way there was calculated. So that state's energy isn't that of binding on top. With 3 Cl and 1 CO, 1 of the surface's own O has changed site. That state's energy includes this, on which the methods can differ much. With 3 Cl and 1 CO, the Al atom has moved 2.4 Å from its site, and is already partly removed. With 3 Cl and 2 CO, 1 of the surface's own O has changed site. That state's energy includes this, on which the methods can differ much. With 3 Cl and 2 CO, the Al atom has moved 3.4 Å from its site, and is already partly removed. In r²SCAN+rVV10 the last CO's uptake costs energy. Only forms that hold it on this Al atom were counted, so that state may be a forced one, whose energy includes the cost of opening the site, or a lower form was missed. The bonds that tie the atom to the surface fall from 2 to 1. By a learned potential, the surface with 3 Cl and 2 CO on its Al atom and 3 H on its O atoms is metastable by about 0.7 eV. Its own record lists a doubt.", "r²SCAN+rVV10": 0.36, "HSE06-D3(BJ)": 0.4, "rev-vdW-DF2": 0.29, "RPBE": 0.32, "ωB97M-V": 0.56}, {"member": "bare bixbyite In₂O₃(111)", "note": "No reliable value was found."}, {"member": "bare bixbyite Y₂O₃(111)", "note": "One of its states wasn't found as a sound minimum, though it may have one."}, {"member": "bare hexagonal La₂O₃(0001)", "note": "[La with 3 Cl and 1 CO, 3 H] + CO → [La with 3 Cl and 2 CO, 3 H]. With 3 Cl and 1 CO, 1 of the surface's own O has changed site. That state's energy includes this, on which the methods can differ much. With 3 Cl and 1 CO, a ligand is mainly bonded to a neighbouring La atom. By a learned potential, the surface with 3 Cl and 2 CO on its La atom and 3 H on its O atoms is metastable by about 0.7 eV. Its own record lists a doubt.", "r²SCAN+rVV10": -0.04, "HSE06-D3(BJ)": 0.18, "rev-vdW-DF2": 0.05, "RPBE": 0.48, "ωB97M-V": 0.07}, {"member": "bare α-Al₂O₃(0001)", "note": "[Al with 3 Cl and 1 CO, 3 H] + CO → [Al with 3 Cl and 2 CO, 3 H]. With 3 Cl and 1 CO, 1 of the surface's own O has changed site. That state's energy includes this, on which the methods can differ much. With 3 Cl and 1 CO, the Al atom has moved 5.1 Å from its site, and is already partly removed. In r²SCAN+rVV10 the first CO's uptake costs 2.21 eV. So the state with one may be a forced one, or have a lower form, which makes the second's uptake look stronger. With 3 Cl and 2 CO, the Al atom has moved 5.1 Å from its site, and is already partly removed. By a learned potential, the surface with 3 Cl and 2 CO on its Al atom and 3 H on its O atoms is metastable by about 2.8 eV. Its own record lists a doubt.", "r²SCAN+rVV10": -0.23, "HSE06-D3(BJ)": -0.23, "rev-vdW-DF2": -0.05, "RPBE": 0.65, "ωB97M-V": -0.17}, {"member": "bare β-Ga₂O₃(010)", "note": "[Ga with 3 Cl and 1 CO, 3 H] + CO → [Ga with 3 Cl and 2 CO, 3 H]. With 3 Cl and 1 CO, 2 of the surface's own O have changed site. That state's energy includes this, on which the methods can differ much. With 3 Cl and 1 CO, the Ga atom has moved 4.3 Å from its site, and is already partly removed. With 3 Cl and 1 CO, a ligand is mainly bonded to a neighbouring Ga atom. With 3 Cl and 2 CO, 1 of the surface's own O has changed site. That state's energy includes this, on which the methods can differ much. With 3 Cl and 2 CO, the Ga atom has moved 3.0 Å from its site, and is already partly removed. By a learned potential, the surface with 3 Cl and 2 CO on its Ga atom and 3 H on its O atoms is metastable by about 1.4 eV. The whole face can rebuild to a lower form.", "r²SCAN+rVV10": 0.09, "HSE06-D3(BJ)": 0.14, "rev-vdW-DF2": 0.1, "RPBE": 0.41, "ωB97M-V": 0.25}], "agreement": {"margin": 0.03, "all methods but RPBE": {"on_each_member's_sign": {"agree": 3, "disagree": 1}, "on_each_pair's_order": {"agree": 5, "disagree": 1}}, "all methods": {"on_each_member's_sign": {"agree": 2, "disagree": 2}, "on_each_pair's_order": {"agree": 0, "disagree": 6}}, "HSE06-D3(BJ) against r²SCAN+rVV10": {"on_each_member's_sign": {"agree": 3, "disagree": 1}, "on_each_pair's_order": {"agree": 5, "disagree": 1}, "mean_difference": 0.0775, "mean_absolute_difference_as_percent_of_the_mean_size": 43.1, "mean_absolute_difference_in_changes_between_members_as_percent_of_their_mean_size": 35.3}, "rev-vdW-DF2 against r²SCAN+rVV10": {"on_each_member's_sign": {"agree": 3, "disagree": 1}, "on_each_pair's_order": {"agree": 6, "disagree": 0}, "mean_difference": 0.0525, "mean_absolute_difference_as_percent_of_the_mean_size": 48.6, "mean_absolute_difference_in_changes_between_members_as_percent_of_their_mean_size": 43.7}, "ωB97M-V against r²SCAN+rVV10": {"on_each_member's_sign": {"agree": 3, "disagree": 1}, "on_each_pair's_order": {"agree": 6, "disagree": 0}, "mean_difference": 0.133, "mean_absolute_difference_as_percent_of_the_mean_size": 73.6, "mean_absolute_difference_in_changes_between_members_as_percent_of_their_mean_size": 24.7}, "RPBE against r²SCAN+rVV10": {"on_each_member's_sign": {"agree": 2, "disagree": 2}, "on_each_pair's_order": {"agree": 0, "disagree": 6}, "mean_difference": 0.42, "mean_absolute_difference_as_percent_of_the_mean_size": 244.4, "mean_absolute_difference_in_changes_between_members_as_percent_of_their_mean_size": 155.8}}}, {"quantity": "the energy for the atom to leave with its ligands, in eV", "methods_and_checks": ["A model of a step in thermal atomic layer etching. Materials and reagents are varied systematically, so this pair needn't be a known or workable etch. Each value is the energy of its equation's right side less the left, so a large positive one is a very unfavourable step. What isn't in square brackets is a gas. Each gas is the one written molecule, though some would condense or form dimers, as those of Al and Ga do strongly. Plane-wave PAW DFT, with no zero-point terms. Learned potentials proposed the structures, r²SCAN+rVV10 converged them, and any other method is a single point on those. RPBE has no dispersion term, so can put a state that dispersion binds, as it does a large adsorbed molecule, far too high. This sort of step hasn't been checked against measurements on surfaces. With two or more ligands on the atom, one search alone can miss a far lower form. "], "members": [{"member": "bare amorphous Al₂O₃", "note": "[Al with 3 Cl and 2 CO, 3 H] → [vacancy, 3 H] + AlCl₃(CO)₂. With 3 Cl and 2 CO, 1 of the surface's own O has changed site. That state's energy includes this, on which the methods can differ much. With 3 Cl and 2 CO, the Al atom has moved 3.4 Å from its site, and is already partly removed. In r²SCAN+rVV10 the last CO's uptake costs energy. Only forms that hold it on this Al atom were counted, so that state may be a forced one, whose energy includes the cost of opening the site, or a lower form was missed. The bonds that tie the atom to the surface fall from 2 to 1. Around the vacancy, 1 of the surface's own O has changed site. That state's energy includes this, on which the methods can differ much. By a learned potential, the surface with 3 Cl and 2 CO on its Al atom and 3 H on its O atoms is metastable by about 0.7 eV. Its own record lists a doubt.", "r²SCAN+rVV10": 2.25, "HSE06-D3(BJ)": 2.31, "rev-vdW-DF2": 2.07, "RPBE": 0.85, "ωB97M-V": 2.27}, {"member": "bare bixbyite In₂O₃(111)", "note": "No reliable value was found."}, {"member": "bare bixbyite Y₂O₃(111)", "note": "One of its states wasn't found as a sound minimum, though it may have one."}, {"member": "bare hexagonal La₂O₃(0001)", "note": "[La with 3 Cl and 2 CO, 3 H] → [vacancy, 3 H] + LaCl₃(CO)₂. By a learned potential, the surface with 3 Cl and 2 CO on its La atom and 3 H on its O atoms is metastable by about 0.7 eV. Its own record lists a doubt.", "r²SCAN+rVV10": 4.64, "HSE06-D3(BJ)": 4.93, "rev-vdW-DF2": 3.9, "RPBE": 1.23, "ωB97M-V": 4.71}, {"member": "bare α-Al₂O₃(0001)", "note": "[Al with 3 Cl and 2 CO, 3 H] → [vacancy, 3 H] + AlCl₃(CO)₂. With 3 Cl and 2 CO, the Al atom has moved 5.1 Å from its site, and is already partly removed. By a learned potential, the surface with 3 Cl and 2 CO on its Al atom and 3 H on its O atoms is metastable by about 2.8 eV. Its own record lists a doubt.", "r²SCAN+rVV10": 2.7, "HSE06-D3(BJ)": 2.81, "rev-vdW-DF2": 2.45, "RPBE": 1.06, "ωB97M-V": 2.72}, {"member": "bare β-Ga₂O₃(010)", "note": "[Ga with 3 Cl and 2 CO, 3 H] → [vacancy, 3 H] + GaCl₃(CO)₂. With 3 Cl and 2 CO, 1 of the surface's own O has changed site. That state's energy includes this, on which the methods can differ much. With 3 Cl and 2 CO, the Ga atom has moved 3.0 Å from its site, and is already partly removed. Around the vacancy, 1 of the surface's own O has changed site. That state's energy includes this, on which the methods can differ much. By a learned potential, the surface with 3 Cl and 2 CO on its Ga atom and 3 H on its O atoms is metastable by about 1.4 eV. The whole face can rebuild to a lower form.", "r²SCAN+rVV10": 2.95, "HSE06-D3(BJ)": 2.91, "rev-vdW-DF2": 2.42, "RPBE": 0.71, "ωB97M-V": 2.75}], "agreement": {"margin": 0.03, "all methods but RPBE": {"on_each_member's_sign": {"agree": 4, "disagree": 0}, "on_each_pair's_order": {"agree": 5, "disagree": 0, "too_close_to_tell": 1}}, "all methods": {"on_each_member's_sign": {"agree": 4, "disagree": 0}, "on_each_pair's_order": {"agree": 4, "disagree": 2}}, "HSE06-D3(BJ) against r²SCAN+rVV10": {"on_each_member's_sign": {"agree": 4, "disagree": 0}, "on_each_pair's_order": {"agree": 6, "disagree": 0}, "mean_difference": 0.105, "mean_absolute_difference_as_percent_of_the_mean_size": 4.0, "mean_absolute_difference_in_changes_between_members_as_percent_of_their_mean_size": 14.0}, "rev-vdW-DF2 against r²SCAN+rVV10": {"on_each_member's_sign": {"agree": 4, "disagree": 0}, "on_each_pair's_order": {"agree": 5, "disagree": 0, "too_close_to_tell": 1}, "mean_difference": -0.425, "mean_absolute_difference_as_percent_of_the_mean_size": 13.6, "mean_absolute_difference_in_changes_between_members_as_percent_of_their_mean_size": 26.4}, "ωB97M-V against r²SCAN+rVV10": {"on_each_member's_sign": {"agree": 4, "disagree": 0}, "on_each_pair's_order": {"agree": 5, "disagree": 0, "too_close_to_tell": 1}, "mean_difference": -0.0225, "mean_absolute_difference_as_percent_of_the_mean_size": 2.5, "mean_absolute_difference_in_changes_between_members_as_percent_of_their_mean_size": 10.9}, "RPBE against r²SCAN+rVV10": {"on_each_member's_sign": {"agree": 4, "disagree": 0}, "on_each_pair's_order": {"agree": 4, "disagree": 2}, "mean_difference": -2.17, "mean_absolute_difference_as_percent_of_the_mean_size": 69.3, "mean_absolute_difference_in_changes_between_members_as_percent_of_their_mean_size": 89.4}}}, {"quantity": "the energy of the whole removal from this site, in eV", "methods_and_checks": ["A model of a step in thermal atomic layer etching. Materials and reagents are varied systematically, so this pair needn't be a known or workable etch. Each value is the energy of its equation's right side less the left, so a large positive one is a very unfavourable step. What isn't in square brackets is a gas. Each gas is the one written molecule, though some would condense or form dimers, as those of Al and Ga do strongly. Plane-wave PAW DFT, with no zero-point terms. Learned potentials proposed the structures, r²SCAN+rVV10 converged them, and any other method is a single point on those. RPBE has no dispersion term, so can put a state that dispersion binds, as it does a large adsorbed molecule, far too high. This sort of step hasn't been checked against measurements on surfaces. With two or more ligands on the atom, one search alone can miss a far lower form. "], "members": [{"member": "bare amorphous Al₂O₃", "note": "[surface] + 3 HCl + 2 CO → [vacancy, 3 H] + AlCl₃(CO)₂. Around the vacancy, 1 of the surface's own O has changed site. That state's energy includes this, on which the methods can differ much. Its own record lists a doubt.", "r²SCAN+rVV10": -3.08, "HSE06-D3(BJ)": -2.92, "rev-vdW-DF2": -2.75, "RPBE": -2.31, "ωB97M-V": -2.65}, {"member": "bare bixbyite In₂O₃(111)", "note": "[surface] + 3 HCl + 2 CO → [vacancy, 3 H] + InCl₃(CO)₂. Its own record lists a doubt.", "r²SCAN+rVV10": -2.03, "HSE06-D3(BJ)": -2.09, "rev-vdW-DF2": -1.82, "RPBE": -1.79, "ωB97M-V": -1.95}, {"member": "bare bixbyite Y₂O₃(111)", "note": "[surface] + 3 HCl + 2 CO → [vacancy, 3 H] + YCl₃(CO)₂.", "r²SCAN+rVV10": -1.43, "HSE06-D3(BJ)": -1.35, "rev-vdW-DF2": -1.26, "RPBE": -1.51, "ωB97M-V": -1.18}, {"member": "bare hexagonal La₂O₃(0001)", "note": "[surface] + 3 HCl + 2 CO → [vacancy, 3 H] + LaCl₃(CO)₂. Its own record lists a doubt.", "r²SCAN+rVV10": -1.95, "HSE06-D3(BJ)": -1.89, "rev-vdW-DF2": -1.76, "RPBE": -2.27, "ωB97M-V": -1.79}, {"member": "bare α-Al₂O₃(0001)", "note": "[surface] + 3 HCl + 2 CO → [vacancy, 3 H] + AlCl₃(CO)₂. Its own record lists a doubt.", "r²SCAN+rVV10": -2.35, "HSE06-D3(BJ)": -2.11, "rev-vdW-DF2": -2.05, "RPBE": -1.75, "ωB97M-V": -1.93}, {"member": "bare β-Ga₂O₃(010)", "note": "[surface] + 3 HCl + 2 CO → [vacancy, 3 H] + GaCl₃(CO)₂. Around the vacancy, 1 of the surface's own O has changed site. That state's energy includes this, on which the methods can differ much. The whole face can rebuild to a lower form.", "r²SCAN+rVV10": -4.53, "HSE06-D3(BJ)": -4.53, "rev-vdW-DF2": -4.17, "RPBE": -4.07, "ωB97M-V": -4.35}], "agreement": {"margin": 0.03, "all methods but RPBE": {"on_each_member's_sign": {"agree": 6, "disagree": 0}, "on_each_pair's_order": {"agree": 14, "disagree": 0, "too_close_to_tell": 1}}, "all methods": {"on_each_member's_sign": {"agree": 6, "disagree": 0}, "on_each_pair's_order": {"agree": 12, "disagree": 3}}, "HSE06-D3(BJ) against r²SCAN+rVV10": {"on_each_member's_sign": {"agree": 6, "disagree": 0}, "on_each_pair's_order": {"agree": 14, "disagree": 0, "too_close_to_tell": 1}, "mean_difference": 0.08, "mean_absolute_difference_as_percent_of_the_mean_size": 3.9, "mean_absolute_difference_in_changes_between_members_as_percent_of_their_mean_size": 10.4}, "rev-vdW-DF2 against r²SCAN+rVV10": {"on_each_member's_sign": {"agree": 6, "disagree": 0}, "on_each_pair's_order": {"agree": 15, "disagree": 0}, "mean_difference": 0.26, "mean_absolute_difference_as_percent_of_the_mean_size": 10.1, "mean_absolute_difference_in_changes_between_members_as_percent_of_their_mean_size": 7.6}, "ωB97M-V against r²SCAN+rVV10": {"on_each_member's_sign": {"agree": 6, "disagree": 0}, "on_each_pair's_order": {"agree": 14, "disagree": 0, "too_close_to_tell": 1}, "mean_difference": 0.253, "mean_absolute_difference_as_percent_of_the_mean_size": 9.9, "mean_absolute_difference_in_changes_between_members_as_percent_of_their_mean_size": 13.5}, "RPBE against r²SCAN+rVV10": {"on_each_member's_sign": {"agree": 6, "disagree": 0}, "on_each_pair's_order": {"agree": 12, "disagree": 3}, "mean_difference": 0.278, "mean_absolute_difference_as_percent_of_the_mean_size": 16.1, "mean_absolute_difference_in_changes_between_members_as_percent_of_their_mean_size": 40.1}}}, {"quantity": "the energy of the whole removal from the bulk crystal, in eV", "methods_and_checks": ["A model of a step in thermal atomic layer etching. Materials and reagents are varied systematically, so this pair needn't be a known or workable etch. Each value is the energy of its equation's right side less the left, so a large positive one is a very unfavourable step. What isn't in square brackets is a gas. Each gas is the one written molecule, though some would condense or form dimers, as those of Al and Ga do strongly. Plane-wave PAW DFT, with no zero-point terms. Learned potentials proposed the structures, r²SCAN+rVV10 converged them, and any other method is a single point on those. RPBE has no dispersion term, so can put a state that dispersion binds, as it does a large adsorbed molecule, far too high. This sort of step hasn't been checked against measurements on surfaces. With two or more ligands on the atom, one search alone can miss a far lower form. "], "members": [{"member": "bare bixbyite In₂O₃(111)", "note": "[In's share of the crystal] + 3 HCl + 2 CO → InCl₃(CO)₂ + 1.5 H₂O. It doesn't depend on the face. Its own record lists a doubt.", "r²SCAN+rVV10": -0.79, "HSE06-D3(BJ)": -0.95, "rev-vdW-DF2": -0.9, "RPBE": -1.47, "ωB97M-V": -0.77}, {"member": "bare bixbyite Y₂O₃(111)", "note": "[Y's share of the crystal] + 3 HCl + 2 CO → YCl₃(CO)₂ + 1.5 H₂O. It doesn't depend on the face.", "r²SCAN+rVV10": -0.02, "HSE06-D3(BJ)": 0.05, "rev-vdW-DF2": -0.02, "RPBE": -0.63, "ωB97M-V": 0.2}, {"member": "bare hexagonal La₂O₃(0001)", "note": "[La's share of the crystal] + 3 HCl + 2 CO → LaCl₃(CO)₂ + 1.5 H₂O. It doesn't depend on the face. Its own record lists a doubt.", "r²SCAN+rVV10": -0.42, "HSE06-D3(BJ)": -0.31, "rev-vdW-DF2": -0.37, "RPBE": -1.17, "ωB97M-V": -0.23}, {"member": "bare α-Al₂O₃(0001)", "note": "[Al's share of the crystal] + 3 HCl + 2 CO → AlCl₃(CO)₂ + 1.5 H₂O. It doesn't depend on the face. Its own record lists a doubt.", "r²SCAN+rVV10": 0.57, "HSE06-D3(BJ)": 0.65, "rev-vdW-DF2": 0.51, "RPBE": -0.04, "ωB97M-V": 0.9}, {"member": "bare β-Ga₂O₃(010)", "note": "[Ga's share of the crystal] + 3 HCl + 2 CO → GaCl₃(CO)₂ + 1.5 H₂O. It doesn't depend on the face.", "r²SCAN+rVV10": -0.55, "HSE06-D3(BJ)": -0.65, "rev-vdW-DF2": -0.65, "RPBE": -1.15, "ωB97M-V": -0.42}], "agreement": {"margin": 0.03, "all methods but RPBE": {"on_each_member's_sign": {"agree": 4, "disagree": 0, "too_close_to_tell": 1}, "on_each_pair's_order": {"agree": 10, "disagree": 0}}, "all methods": {"on_each_member's_sign": {"agree": 3, "disagree": 2}, "on_each_pair's_order": {"agree": 9, "disagree": 0, "too_close_to_tell": 1}}, "HSE06-D3(BJ) against r²SCAN+rVV10": {"on_each_member's_sign": {"agree": 4, "disagree": 0, "too_close_to_tell": 1}, "on_each_pair's_order": {"agree": 10, "disagree": 0}, "mean_difference": 0.0, "mean_absolute_difference_as_percent_of_the_mean_size": 22.1, "mean_absolute_difference_in_changes_between_members_as_percent_of_their_mean_size": 22.2}, "rev-vdW-DF2 against r²SCAN+rVV10": {"on_each_member's_sign": {"agree": 4, "disagree": 0, "too_close_to_tell": 1}, "on_each_pair's_order": {"agree": 10, "disagree": 0}, "mean_difference": -0.044, "mean_absolute_difference_as_percent_of_the_mean_size": 13.6, "mean_absolute_difference_in_changes_between_members_as_percent_of_their_mean_size": 12.9}, "ωB97M-V against r²SCAN+rVV10": {"on_each_member's_sign": {"agree": 4, "disagree": 0, "too_close_to_tell": 1}, "on_each_pair's_order": {"agree": 10, "disagree": 0}, "mean_difference": 0.178, "mean_absolute_difference_as_percent_of_the_mean_size": 37.9, "mean_absolute_difference_in_changes_between_members_as_percent_of_their_mean_size": 21.8}, "RPBE against r²SCAN+rVV10": {"on_each_member's_sign": {"agree": 3, "disagree": 1, "too_close_to_tell": 1}, "on_each_pair's_order": {"agree": 9, "disagree": 0, "too_close_to_tell": 1}, "mean_difference": -0.65, "mean_absolute_difference_as_percent_of_the_mean_size": 138.3, "mean_absolute_difference_in_changes_between_members_as_percent_of_their_mean_size": 11.4}}}]}